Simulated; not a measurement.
{"property": "how strain changes a point defect's energies", "host": "zinc-blende ZnTe", "formula": "ZnTe", "defect": "Bi on a site of Zn", "symbol": "Bi_Zn", "method": "Plane-wave PAW DFT, in a supercell of 256 sites with one k-point away from Γ, Gaussian smearing of 0.01 eV and no symmetry, at 0 K and without vibrations, dispersion or spin–orbit coupling. Each charge starts from its own lowest site, structure and spin, which a search of many sites, rebonded shapes and random moves had found in r²SCAN and HSE06, without strain. HSE06 relaxed the atoms to 0.005 eV/Å without strain, and to 0.01 at each strain of the series. DD-r²SCAN and r²SCAN each moved the atoms again, without strain. Each method has its own lattice and elastic constants, and its cutoff's middle is 390 eV in HSE06, 450 eV in DD-r²SCAN and 450 eV in r²SCAN. DD-r²SCAN is a dielectric-dependent global hybrid on r²SCAN, whose 12.7% of exact exchange is the inverse of r²SCAN's optical permittivity. G₀W₀ gives only the slope of the host's gap, on r²SCAN's orbitals and lattice and among 6×6×6 k-points. Each relaxed cell was searched for lower electronic states, with an open shell's net spin held. A strained one starts from the unstrained structure and magnetic order, so another form may come lower under strain. Dipoles come from the stress less the perfect supercell's, averaged over the defect's own symmetry. Charged formation energies have Kumagai and Oba's correction, with r²SCAN's static permittivity and its slope in the strain. Their dipoles take the band edge's own slope, in place of the program's estimated offset.", "known_error": "Against measurements, and as a share of their mean size, HSE06 missed the volumes of 12 dopants in Si, Ge, GaAs and diamond by 20% on average, the pressure shifts of 16 levels in Si, Ge, GaAs and InP by 19%, and the traceless dipoles of 6 defects in Si and diamond by 26%, with every clear sign right. Most of those levels' shifts are largely the band's own. No other host was checked, and so no oxide or nitride.", "definitions": "Strain and stress are positive in tension. The conventional cell's a lies along x and its b in the plane of x and y, and tensors are listed as xx, yy, zz, yz, xz and xy. The elastic dipole is minus the formation energy's slope in the strain, with the atoms' chemical potentials fixed. The relaxation volume is that energy's slope in the pressure, where 1 Å³ is 6.24 meV/GPa. It's the crystal's change of volume at a fixed number of sites. An atom's listed neighbours are only its nearest, and may leave out bonds that are over about a tenth longer. A charged defect's values depend on where its electrons go, and have the Fermi level tied to the valence band's top unless they name the conduction band. Where a strain splits either edge, dipoles and slopes take its mean, while the series takes the highest valence state and the lowest conduction one. Under biaxial strain the crystal is a film on the named plane with a free face, and under uniaxial stress a bar along the named direction with free sides, both by linear elasticity. Slopes are for the printed orientation under each equivalent plane or direction. The series takes at each sign the one that lowers the energy most, as if the defect could turn. Each charge is oriented and turned by itself, so the difference of two charges' printed slopes needn't be a level's.", "notes": [], "host_crystal": {"space_group": "F-43m", "a_b_c_Å": {"HSE06": [6.146, 6.146, 6.146], "DD-r²SCAN": [6.111, 6.111, 6.111], "r²SCAN": [6.114, 6.114, 6.114]}, "volume_per_atom_Å3": {"HSE06": 29.02, "DD-r²SCAN": 28.53, "r²SCAN": 28.57}, "bulk_modulus_GPa": {"HSE06": 48, "DD-r²SCAN": 51, "r²SCAN": 50}, "elastic_constants_in_HSE06_GPa": {"C11": 69, "C12": 37, "C44": 32}, "band_gap_eV": {"HSE06": 2.16, "DD-r²SCAN": 2.5, "r²SCAN": 1.8}, "gap_under_pressure_meV_per_GPa": {"HSE06": 109.3, "DD-r²SCAN": 105.4, "r²SCAN": 101.0, "G₀W₀": 112.7}, "dipole_to_add_per_unit_charge_for_the_conduction_band_in_HSE06_eV": [5.2, 5.2, 5.2, 0.0, 0.0, 0.0]}, "states": [{"charge": 1, "net_spin_μB": 0, "structure_in_HSE06": {"point_group_within_0.04_Å": "-43m", "in_words": "One Bi has 4 Te at 2.99 Å, and lies on a site of Zn, which in the perfect crystal has 4 neighbours at a mean 2.66 Å. The host's other largest moves are Te by 0.33 Å, Te by 0.33 Å, Te by 0.33 Å and Te by 0.32 Å.", "nearest_atoms_Å": ["Bi 0.00 0.00 0.00", "Te -1.72 -1.73 -1.73", "Te 1.73 1.73 -1.73", "Te 1.73 -1.73 1.72", "Te -1.73 1.73 1.73"]}, "Bader_charges_and_volumes_in_HSE06": "Bi +0.81 e and 32.5 Å³; the perfect host's Te -0.64 e and 41.0 Å³; the perfect host's Zn +0.64 e and 17.0 Å³", "elastic_dipole_eV": {"HSE06": [9.4, 9.4, 9.4, 0.0, 0.0, 0.0], "DD-r²SCAN": [10.2, 10.2, 10.2, 0.0, 0.0, 0.0], "r²SCAN": [10.1, 10.1, 10.1, 0.0, 0.0, 0.0]}, "relaxation_volume_Å3": {"HSE06": 31.8, "DD-r²SCAN": 32.1, "r²SCAN": 32.7}, "relaxation_volume_with_the_Fermi_level_at_the_conduction_band_Å3": {"HSE06": 49.3, "DD-r²SCAN": 49.0, "r²SCAN": 48.8}, "slopes_of_the_formation_energy": {"meV_per_%_of_biaxial_strain": {"(0 0 1), (0 1 0), (1 0 0)": {"HSE06": -87, "DD-r²SCAN": -93, "r²SCAN": -93}}, "meV_per_%_of_strain_under_uniaxial_stress": {"[1 1 0], [1 -1 0], [1 0 -1], [0 1 1], [0 1 -1], [1 0 1]": {"HSE06": -43, "DD-r²SCAN": -46, "r²SCAN": -46}}}}, {"charge": 0, "net_spin_μB": 1, "structure_in_HSE06": {"point_group_within_0.04_Å": "3m", "in_words": "One Bi has 3 Te at 2.98 Å and 1 Te at 3.41 Å, and lies 0.75 Å from a site of Zn, which in the perfect crystal has 4 neighbours at a mean 2.66 Å. The host's other largest moves are Te by 0.47 Å, Te by 0.47 Å and Te by 0.47 Å. The largest moments, in μB, are 0.57 on Bi and 0.15 on Te.", "nearest_atoms_Å": ["Bi 0.00 0.00 0.00", "Te -1.35 -1.35 -2.29", "Te 2.29 -1.35 1.35", "Te -1.35 2.29 1.35", "Te 1.97 1.97 -1.97"]}, "Bader_charges_and_volumes_in_HSE06": "Bi +0.58 e and 34.4 Å³", "elastic_dipole_eV": {"HSE06": [8.2, 8.2, 8.2, 0.9, 0.9, -0.9], "DD-r²SCAN": [8.9, 8.9, 8.9, 1.0, 1.0, -1.0], "r²SCAN": [8.8, 8.8, 8.8, 1.0, 1.0, -1.0]}, "relaxation_volume_Å3": {"HSE06": 27.6, "DD-r²SCAN": 28.1, "r²SCAN": 28.3}, "slopes_of_the_formation_energy": {"meV_per_%_of_biaxial_strain": {"(0 0 1), (0 1 0), (1 0 0)": {"HSE06": -76, "DD-r²SCAN": -81, "r²SCAN": -81}}, "meV_per_%_of_strain_under_uniaxial_stress": {"[1 1 0], [1 0 -1], [0 1 -1]": {"HSE06": -28, "DD-r²SCAN": -30, "r²SCAN": -30}, "[1 -1 0], [0 1 1], [1 0 1]": {"HSE06": -46, "DD-r²SCAN": -51, "r²SCAN": -50}}}}, {"charge": -1, "net_spin_μB": 0, "structure_in_HSE06": {"point_group_within_0.04_Å": "m", "in_words": "One Bi has 1 Zn at 2.70 Å and 3 Te at 2.99 to 3.03 Å, and lies 0.82 Å from a site of Zn, which in the perfect crystal has 4 neighbours at a mean 2.66 Å. The host's other largest moves are Zn by 1.16 Å, Te by 0.69 Å, Te by 0.42 Å and Te by 0.42 Å.", "nearest_atoms_Å": ["Bi 0.00 0.00 0.00", "Zn 1.89 0.38 1.89", "Te -2.30 1.45 1.26", "Te 1.26 1.44 -2.30", "Te 1.38 -2.31 1.38"]}, "Bader_charges_and_volumes_in_HSE06": "Bi +0.42 e and 33.7 Å³", "elastic_dipole_eV": {"HSE06": [8.4, 9.7, 8.4, 0.4, 0.3, 0.4], "DD-r²SCAN": [9.2, 10.5, 9.2, 0.3, 0.4, 0.3], "r²SCAN": [9.1, 10.3, 9.1, 0.3, 0.4, 0.3]}, "relaxation_volume_Å3": {"HSE06": 29.9, "DD-r²SCAN": 30.5, "r²SCAN": 30.6}, "relaxation_volume_with_the_Fermi_level_at_the_conduction_band_Å3": {"HSE06": 12.4, "DD-r²SCAN": 13.6, "r²SCAN": 14.4}, "slopes_of_the_formation_energy": {"meV_per_%_of_biaxial_strain": {"(0 0 1), (1 0 0)": {"HSE06": -91, "DD-r²SCAN": -97, "r²SCAN": -96}, "(0 1 0)": {"HSE06": -64, "DD-r²SCAN": -71, "r²SCAN": -70}}, "meV_per_%_of_strain_under_uniaxial_stress": {"[1 1 0], [0 1 1]": {"HSE06": -49, "DD-r²SCAN": -51, "r²SCAN": -51}, "[1 -1 0], [0 1 -1]": {"HSE06": -41, "DD-r²SCAN": -45, "r²SCAN": -44}, "[1 0 -1]": {"HSE06": -29, "DD-r²SCAN": -31, "r²SCAN": -31}, "[1 0 1]": {"HSE06": -35, "DD-r²SCAN": -39, "r²SCAN": -38}}}}], "levels": [{"transition": "(+1/0)", "above_the_valence_band_eV": {"HSE06": 1.57, "DD-r²SCAN": 1.58, "r²SCAN": 1.27}, "growth_of_its_distance_from_the_valence_band_meV_per_GPa": {"HSE06": -26, "DD-r²SCAN": -25, "r²SCAN": -27}, "growth_of_its_distance_from_the_conduction_band_meV_per_GPa": {"HSE06": 135, "DD-r²SCAN": 130, "r²SCAN": 128}}, {"transition": "(0/-1)", "above_the_valence_band_eV": {"HSE06": 1.78, "DD-r²SCAN": 1.89, "r²SCAN": 1.5}, "growth_of_its_distance_from_the_valence_band_meV_per_GPa": {"HSE06": 14, "DD-r²SCAN": 15, "r²SCAN": 14}, "growth_of_its_distance_from_the_conduction_band_meV_per_GPa": {"HSE06": 95, "DD-r²SCAN": 90, "r²SCAN": 87}}], "agreement_of_the_methods": "Each of the defect's volumes and slopes has 3 methods. Of the 20 that aren't close to zero, they agree on every sign, and their range is a median 6% of the largest size. They agree on the order of the charges' volumes.", "series_in_HSE06": {"hydrostatic_pressure": {"volume_change_%": [-1.5, 0.0, 1.5], "pressure_GPa": [0.74, 0.0, -0.69], "band_gap_eV": [2.234, 2.156, 2.078], "charge_+1": {"change_in_formation_energy_meV": [144, 0, -138], "the_same_at_the_conduction_band_meV": [222, 0, -216], "mean_distance_from_Bi_to_its_4_nearest_Te_Å": [2.979, 2.989, 2.998]}, "charge_0": {"change_in_formation_energy_meV": [124, 0, -122], "mean_distance_from_Bi_to_its_3_nearest_Te_Å": [2.969, 2.978, 2.987]}, "charge_-1": {"change_in_formation_energy_meV": [132, 0, -133], "mean_distance_from_Bi_to_its_1_nearest_Zn_Å": [2.692, 2.699, 2.703]}, "(+1/0)_above_the_valence_band_eV": [1.546, 1.567, 1.583], "(0/-1)_above_the_valence_band_eV": [1.785, 1.776, 1.765]}, "biaxial_strain_on_(0 0 1)_unless_another_is_named": {"strain_%": [-2.0, -1.0, 0.0, 1.0, 2.0], "stress_GPa": [-1.41, -0.68, 0.0, 0.64, 1.24], "volume_change_per_unit_strain": 0.93, "band_gap_eV": [2.187, 2.174, 2.156, 2.055, 1.957], "rise_of_the_valence_top_beyond_its_mean_slope_meV": [60, 29, 0, 51, 98], "what_spin–orbit_coupling_would_add_to_that_rise_meV": [3, 2, 0, -24, -44], "charge_+1": {"change_in_formation_energy_meV": [230, 115, 0, -37, -80], "the_same_at_the_conduction_band_meV": [262, 133, 0, -138, -279], "mean_distance_from_Bi_to_its_4_nearest_Te_Å": [2.977, 2.983, 2.989, 2.995, 3.001]}, "charge_0": {"change_in_formation_energy_meV": [136, 72, 0, -80, -167], "mean_distance_from_Bi_to_its_3_nearest_Te_Å": [2.968, 2.973, 2.978, 2.984, 2.989]}, "charge_-1": {"plane": ["(0 1 0)", "(0 1 0)", null, "(0 0 1)", "(0 0 1)"], "change_in_formation_energy_meV": [54, 33, 0, -147, -300], "mean_distance_from_Bi_to_its_1_nearest_Zn_Å": [2.689, 2.692, 2.699, 2.701, 2.701]}, "(+1/0)_above_the_valence_band_eV": [1.472, 1.524, 1.567, 1.524, 1.48], "(0/-1)_above_the_valence_band_eV": [1.695, 1.737, 1.776, 1.708, 1.643]}, "uniaxial_stress_along_[1 1 0]_unless_another_is_named": {"strain_%": [-1.0, 0.0, 1.0], "stress_GPa": [-0.66, 0.0, 0.64], "volume_change_per_unit_strain": 0.46, "band_gap_eV": [2.129, 2.156, 2.106], "rise_of_the_valence_top_beyond_its_mean_slope_meV": [48, 0, 25], "what_spin–orbit_coupling_would_add_to_that_rise_meV": [-22, 0, -2], "charge_+1": {"change_in_formation_energy_meV": [88, 0, -21], "the_same_at_the_conduction_band_meV": [62, 0, -70], "mean_distance_from_Bi_to_its_4_nearest_Te_Å": [2.986, 2.989, 2.992]}, "charge_0": {"direction": ["[1 1 0]", null, "[1 -1 0]"], "change_in_formation_energy_meV": [25, 0, -49], "mean_distance_from_Bi_to_its_3_nearest_Te_Å": [2.977, 2.978, 2.982]}, "charge_-1": {"direction": ["[1 0 -1]", null, "[1 1 0]"], "change_in_formation_energy_meV": [-22, 0, -78], "mean_distance_from_Bi_to_its_1_nearest_Zn_Å": [2.693, 2.699, 2.701]}, "(+1/0)_above_the_valence_band_eV": [1.503, 1.567, 1.539], "(0/-1)_above_the_valence_band_eV": [1.728, 1.776, 1.746]}}, "run_times": ["HSE06 relaxation and search for lower states of the perfect supercell, in the DFT code (256 atoms): 110 s on one H100.", "HSE06 relaxation and search for lower states, in the DFT code, 3 runs (256 atoms): 114 to 118 s each on one H100.", "HSE06 relaxations and searches for lower states under strain of the perfect supercell, in the DFT code, 6 runs (256 atoms): 214 to 430 s each on one H100.", "HSE06 relaxations and searches for lower states under strain, in the DFT code, 3 runs (256 atoms): 851 to 902 s each on one H100.", "DD-r²SCAN relaxation and search for lower states of the perfect supercell, in the DFT code (256 atoms): 155 s on one H100.", "DD-r²SCAN relaxation and search for lower states, in the DFT code, 3 runs (256 atoms): 155 to 159 s each on one H100.", "r²SCAN relaxation and search for lower states of the perfect supercell, in the DFT code (256 atoms): 494 s on 32 vCPUs (AMD EPYC).", "r²SCAN relaxation and search for lower states, in the DFT code, 3 runs (256 atoms): 583 to 982 s each on 32 vCPUs (AMD EPYC 9755, Intel Xeon 6975P-C)."]}